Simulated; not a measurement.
{"material": "Pm-3m FeNi₃(110) on P2₁/c HfO₂(10-1)", "family": "metals on semiconductors and insulators", "design": {"substrate": "HfO2", "film": "FeNi3", "fit": 1}, "method": "One abrupt interface between two stoichiometric slabs in vacuum, at 0 K, with the film strained to the substrate. Indices are on the axes of each space group's standard setting. Each crystal was relaxed beforehand in r²SCAN+rVV10 in VASP. The learned potential PET-MAD ranked its faces and endings, and with D3 chose the arrangement, and but for magnetic metals and some other magnets set the film's thinning and inner displacements and each slab's far face, which DFT holds as they are. r²SCAN+rVV10 in our DFT code (PAW, 480 eV, dipole correction) relaxed up to 6 Å on each side of the interface, and the same atoms of each slab alone, for up to three pairs of endings. The values are those of the pair with the highest work of separation less the cost of its two cuts, which is the potential's less what the bare slabs gain in DFT. Band edges are those of the unstrained bulk crystals in HSE06, plus any spin–orbit shift from r²SCAN in VASP, lined up by the atoms' potentials in each slab's middle, and followed to the interface along any field there.", "check_against_measurements": {"summary": "The barriers were compared with published measurements on 249 pairs, whatever face was measured and with a pair's two barriers related by its measured gap, and were 0.45 eV off for electrons and 0.53 for holes (root mean square), with the largest misses on wide gaps. Their differences between two substrates under one metal beat predicting none, though for electrons only narrowly without the gaps of over 5 eV, but those between two metals on one substrate didn't: they were 0.44 eV off against 0.38, though 70% of those measured at 0.2 eV or more had the right sign. The works were compared with those of 62 pairs, mostly from liquid drops on ceramics or glass and then raised by 28% (the median by which the solid metals' calculated surface energies exceed their liquids' measured surface tensions), and were 0.76 J/m² too high on average, most of all on nitrides, SiC and diamond, and their differences were worse than predicting none (1.04 against 0.54 J/m²). The dipole is unchecked. Where two metals' barriers were calculated to differ by 0.65 eV or more, the measured difference was typically a third of that, so a ranking of metals is the calculation's, and may not hold in real contacts. The 25 electron barriers that were calculated at 0.6 eV or less, with 1.5 eV or more for holes, were 0.5 eV too low on average. About a fifth of the library was added after this comparison: most of its magnets, ordered alloys and semimetals, every crystal of over 24 atoms, and those with Pr, Nd or a noble gas. Eleven electron barriers with those metals, seven of them Cr's, were then 0.77 eV off, or 0.43 without Cr on BN, which was 2.2 eV too low. Three more were stopped unfinished.", "properties": {"electron barrier": {"bar": "missed, with an error in a change of substrate of 0.63 eV, against a bar of 0.40 and 1.31 for predicting no change", "least_change_taken_as_resolved": "0.65 eV"}, "hole barrier": {"bar": "missed, with an error in a change of substrate of 0.80 eV, against a bar of 0.40 and 1.71 for predicting no change", "least_change_taken_as_resolved": "0.8 eV"}}, "failed": {"a barrier's change between two metals on one substrate": "an error of 0.44 eV, against a bar of 0.40 and 0.38 for predicting no change", "work of separation": "an error in a change of 1.04 J/m², against a bar of 0.45 and 0.54 for predicting no change"}}, "known_limit": "Against measurements of liquid metals on crystals with a gap, this method's works of separation did worse than predicting no change. They are those of ideal, clean faces, and can be many times the measured ones, above all on diamond, SiC and nitrides.", "warnings": ["Nothing tests how far the two crystals would react in time, or whether this interface could be grown. Other faces, endings or oxygen contents can give very different values."], "caution": "Some of these results are doubtful; see the notes after them.", "substrate": {"formula": "HfO2", "space_group": "P2_1/c", "lattice_lengths_A": [5.093, 5.17, 5.267], "face": "(10-1)", "cells_in_the_ending": 1, "outer_planes_before_relaxing": "O, HfO at 0.7 Å, HfO at 1.1 Å, O₂ at 1.9 Å (the cut goes through a plane of O₂, and leaves it partly filled, with O)", "on_the_relaxed_bare_face": "each element's outermost atom lies at a depth of 0.0 Å for O and 1.0 Å for Hf", "hse06_gap_eV": 5.67, "r2scan_rvv10_gap_without_spin_orbit_coupling_eV": 4.57, "spin_orbit_coupling_included": true, "bare_ionisation_energy_eV": 7.58, "bare_electron_affinity_eV": 1.92}, "film": {"formula": "FeNi3", "space_group": "Pm-3m", "lattice_lengths_A": [3.505, 3.505, 3.505], "face": "(110)", "cells_in_the_ending": 1, "outer_planes_before_relaxing": "Ni₂, FeNi at 1.2 Å, Ni₂ at 2.5 Å", "on_the_relaxed_bare_face": "each element's outermost atom lies at a depth of 0.0 Å for Ni and 1.1 Å for Fe", "note": "The lattice lengths are the unstrained crystal's, and the bare levels the strained film's.", "bare_work_function_eV": 4.32}, "fit": "2 cells of FeNi₃(110) on 1 of HfO₂(10-1), with [1-10] along [010], in 34.6 Å² and 100 atoms; the film is strained by +4.3% and −4.4% in the plane and +0.0% along its normal", "values": {"electron_barrier_eV": 2.23, "hole_barrier_eV": 3.44, "work_of_separation_J_per_m2": 2.02, "shortest_distance_across_A": 1.8, "interface_dipole_eV": 0.18}, "standard_errors": {}, "definitions": {"electron_barrier_eV": "The substrate's conduction edge less the Fermi level.", "hole_barrier_eV": "The Fermi level less the substrate's valence edge.", "work_of_separation_J_per_m2": "The energy to part the interface into two relaxed slabs, with the film still strained.", "shortest_distance_across_A": "The shortest distance between an atom of the substrate and one of the film.", "interface_dipole_eV": "How far joining raises the film's levels against the substrate's, from where a common vacuum level puts them."}, "search": ["the learned potential PET-MAD, with D3's dispersion, relaxed 32 placings of 2 pairs of endings, and has a work of separation of 1.91 J/m² for this one", "HfO₂ ends, before relaxing and in one cell of its face, in O, HfO at 0.7 Å, HfO at 1.1 Å, O₂ at 1.9 Å (the cut goes through a plane of O₂, and leaves it partly filled, with O)", "FeNi₃ ends, before relaxing and in one cell of its face, in Ni₂, FeNi at 1.2 Å, Ni₂ at 2.5 Å", "the potential has no spin, and was given Cr in place of Fe", "in the search, ferromagnetic FeNi₃ kept its bulk's structure throughout"], "other_endings": ["in the same DFT with FeNi₃ ending in FeNi, Ni₂ at 1.2 Å, FeNi at 2.5 Å, which ranks 0.07 J/m² behind: electron barrier 1.88 eV, hole barrier 3.79 eV, dipole +0.29 eV and work of separation 1.93 J/m², with a bare work function of 4.08 eV for FeNi₃ and Fe–O nearest across (its joined cell's furthest atom, of O, moved 0.54 Å)"], "bonding": "shortest distance across 1.80 Å (Ni–O, the film's atom first); contacts within 1.17 times their covalent radii and 0.7 Å of both atoms' shortest: Ni–O 8.7 per nm² at 1.80–2.01 Å, Ni–Hf 5.8 per nm² at 2.97–3.07 Å, Fe–Hf 5.8 per nm² at 3.03–3.45 Å", "structure": {"cell_A": [[5.17, 0.0, 0.0], [0.0, 6.701, 0.0], [0.0, 0.0, 46.08]], "symbols": "O Hf O O Hf O O Hf O O Hf O O Hf O O Hf O O Hf O O Hf O O Hf O O Hf O O Hf O O Hf O O Hf O O Hf O O Hf O O Hf O O Hf O O Hf O O Hf O O Hf O Fe Ni Ni Ni Fe Ni Ni Ni Fe Ni Ni Ni Fe Ni Ni Ni Fe Ni Ni Ni Fe Ni Ni Ni Fe Ni Ni Ni Fe Ni Ni Ni Fe Ni Ni Ni Fe Ni Ni Ni", "substrate_atoms": 60, "positions_from_the_learned_potential_A": [[4.76, 5.87, 7.01], [5.0, 0.94, 7.95], [3.95, 2.89, 7.92], [1.23, 2.55, 8.13], [0.09, 4.4, 8.33], [0.97, 6.37, 8.97], [3.5, 0.72, 9.18], [2.74, 2.69, 9.62], [3.85, 4.68, 9.82], [1.33, 4.21, 10.16], [2.38, 6.15, 10.37], [1.71, 1.39, 10.9], [4.29, 2.51, 11.09], [4.95, 4.4, 11.74], [3.93, 6.39, 11.89], [1.25, 5.92, 12.16], [0.21, 1.22, 12.27], [0.85, 3.14, 12.93], [3.43, 4.24, 13.09], [2.8, 6.17, 13.73], [3.84, 1.45, 13.87], [1.33, 0.97, 14.13], [2.37, 2.94, 14.27], [1.74, 4.88, 14.9], [4.32, 5.98, 15.07], [4.96, 1.21, 15.7], [3.92, 3.19, 15.84], [1.25, 2.71, 16.1], [0.21, 4.68, 16.24], [0.85, 6.62, 16.88], [3.43, 1.02, 17.04], [2.8, 2.96, 17.68], [3.84, 4.93, 17.82], [1.33, 4.45, 18.08], [2.37, 6.43, 18.22], [1.74, 1.66, 18.85], [4.32, 2.76, 19.02], [4.96, 4.7, 19.65], [3.92, 6.67, 19.79], [1.25, 6.19, 20.05], [0.21, 1.47, 20.19], [0.85, 3.4, 20.83], [3.43, 4.5, 20.99], [2.78, 6.42, 21.64], [3.86, 1.68, 21.83], [1.32, 1.23, 22.03], [2.36, 3.21, 22.14], [1.62, 5.1, 22.7], [4.11, 6.28, 23.24], [4.99, 1.47, 23.65], [3.9, 3.41, 23.8], [1.3, 3.01, 23.99], [0.21, 4.94, 24.2], [1.09, 0.1, 24.51], [3.86, 1.39, 25.42], [2.77, 3.25, 25.6], [3.92, 5.08, 25.88], [1.38, 4.77, 25.96], [2.44, 6.67, 25.98], [1.44, 1.84, 26.17], [2.69, 6.63, 39.07], [0.1, 6.63, 39.07], [3.98, 1.6, 37.83], [1.4, 1.6, 37.83], [0.1, 6.63, 36.59], [2.69, 6.63, 36.59], [1.4, 1.6, 35.35], [3.98, 1.6, 35.35], [2.69, 6.63, 34.11], [0.1, 6.63, 34.11], [3.98, 1.6, 32.87], [1.4, 1.6, 32.87], [0.1, 6.63, 31.63], [2.69, 6.63, 31.63], [1.4, 1.6, 30.39], [3.98, 1.6, 30.39], [2.69, 6.63, 29.15], [0.1, 6.63, 29.15], [3.98, 1.6, 27.91], [1.4, 1.6, 27.91], [2.69, 3.28, 39.07], [0.1, 3.28, 39.07], [3.98, 4.95, 37.83], [1.4, 4.95, 37.83], [0.1, 3.28, 36.59], [2.69, 3.28, 36.59], [1.4, 4.95, 35.35], [3.98, 4.95, 35.35], [2.69, 3.28, 34.11], [0.1, 3.28, 34.11], [3.98, 4.95, 32.87], [1.4, 4.95, 32.87], [0.1, 3.28, 31.63], [2.69, 3.28, 31.63], [1.4, 4.95, 30.39], [3.98, 4.95, 30.39], [2.69, 3.28, 29.15], [0.1, 3.28, 29.15], [3.98, 4.95, 27.91], [1.4, 4.95, 27.91]], "relaxed_positions_A": [[4.76, 5.87, 7.01], [5.0, 0.94, 7.95], [3.95, 2.89, 7.92], [1.23, 2.55, 8.13], [0.09, 4.4, 8.33], [0.97, 6.37, 8.97], [3.5, 0.72, 9.18], [2.74, 2.69, 9.62], [3.85, 4.68, 9.82], [1.33, 4.21, 10.16], [2.38, 6.15, 10.37], [1.71, 1.39, 10.9], [4.29, 2.51, 11.09], [4.95, 4.4, 11.74], [3.93, 6.39, 11.89], [1.25, 5.92, 12.16], [0.21, 1.22, 12.27], [0.85, 3.14, 12.93], [3.43, 4.24, 13.09], [2.8, 6.17, 13.73], [3.84, 1.45, 13.87], [1.33, 0.97, 14.13], [2.37, 2.94, 14.27], [1.74, 4.88, 14.9], [4.32, 5.98, 15.07], [4.96, 1.21, 15.7], [3.92, 3.19, 15.84], [1.25, 2.71, 16.1], [0.21, 4.68, 16.24], [0.85, 6.62, 16.88], [3.43, 1.02, 17.04], [2.8, 2.96, 17.68], [3.84, 4.93, 17.82], [1.33, 4.45, 18.08], [2.37, 6.43, 18.22], [1.74, 1.66, 18.85], [4.32, 2.76, 19.02], [4.96, 4.7, 19.65], [3.92, 6.67, 19.79], [1.25, 6.19, 20.05], [0.21, 1.47, 20.19], [0.85, 3.4, 20.83], [3.43, 4.5, 20.99], [2.77, 6.43, 21.66], [3.86, 1.69, 21.82], [1.32, 1.24, 22.02], [2.36, 3.21, 22.16], [1.63, 5.11, 22.7], [4.13, 6.28, 23.21], [4.98, 1.48, 23.67], [3.89, 3.4, 23.79], [1.28, 3.0, 23.99], [0.2, 4.94, 24.21], [1.07, 0.12, 24.52], [3.85, 1.39, 25.44], [2.75, 3.25, 25.61], [3.9, 5.11, 25.81], [1.36, 4.77, 25.94], [2.41, 6.69, 26.03], [1.46, 1.85, 26.25], [2.7, 6.62, 39.06], [0.12, 6.62, 39.06], [3.99, 1.6, 37.82], [1.41, 1.6, 37.82], [0.12, 6.62, 36.58], [2.7, 6.62, 36.58], [1.41, 1.6, 35.34], [3.99, 1.6, 35.34], [2.7, 6.62, 34.1], [0.12, 6.62, 34.1], [4.0, 1.6, 32.84], [1.41, 1.6, 32.86], [0.12, 6.62, 31.58], [2.7, 6.62, 31.6], [1.42, 1.59, 30.39], [3.98, 1.59, 30.33], [2.73, 6.6, 29.03], [0.12, 6.61, 29.12], [4.06, 1.63, 27.87], [1.42, 1.62, 28.04], [2.7, 3.27, 39.06], [0.12, 3.27, 39.06], [3.99, 4.95, 37.82], [1.41, 4.95, 37.82], [0.12, 3.27, 36.58], [2.7, 3.27, 36.58], [1.41, 4.95, 35.34], [3.99, 4.95, 35.34], [2.7, 3.27, 34.1], [0.12, 3.27, 34.1], [3.99, 4.95, 32.85], [1.41, 4.95, 32.85], [0.12, 3.27, 31.59], [2.71, 3.27, 31.6], [1.43, 4.95, 30.34], [3.99, 4.96, 30.34], [2.74, 3.3, 29.06], [0.12, 3.29, 29.17], [4.02, 4.92, 27.81], [1.38, 4.92, 27.9]], "largest_force_eV_per_A": 0.073}, "notes_on_the_results": {"warnings": ["HfO₂'s bare levels, and so the dipole, are those of its partly filled plane, and may be far from a real surface's. So may the line-up, where the crystals hardly bond."]}, "run_times": ["structure search with the learned potential PET-MAD and D3 (100 atoms): 210 s on 16 vCPUs (AMD EPYC).", "r²SCAN+rVV10 potentials and edges of a bulk crystal in our DFT code (12 atoms): 13 s on 16 vCPUs (AMD EPYC).", "HSE06 band edges of a bulk crystal in our DFT code (12 atoms): 9 s on 16 vCPUs (AMD EPYC).", "r²SCAN+rVV10 relaxation of a slab in our DFT code, 5 runs (40 to 100 atoms): 86 to 2,201 s each on 16 vCPUs (AMD EPYC).", "r²SCAN+rVV10 single point of a slab in our DFT code, 2 runs (100 atoms): 323 to 324 s each on 60 vCPUs (AMD EPYC).", "r²SCAN+rVV10 single point of a slab in our DFT code, 3 runs (40 to 60 atoms): 78 to 98 s each on 16 vCPUs (AMD EPYC)."]}